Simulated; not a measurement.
{"property": "segregation of a dopant, solute or vacancy to a planar fault", "host": "InAs", "host_structure": "zinc-blende", "fault": "intrinsic stacking fault on (1 1 1)", "guest": "Ge on a site of As, at a charge of −1", "series": ["Guests on sites of As at the intrinsic stacking fault on (1 1 1) in zinc-blende InAs"], "definition": "A segregation energy is that of the cell with the guest at a site, less that with it at the reference, 13.7 Å from the fault's middle. A negative one means that the fault binds the guest. The cell has a uniform background of opposite charge, and no free carriers. The record is for this charge alone, which needn't be the stable one. The fault is polar: in r²SCAN an electron's potential energy steps by +0.029 eV across it, as the height rises towards the cation face. So a negative guest lies 0.029 eV higher anywhere above the fault, until free carriers screen the step. Its energies are shifted to count from the crystal on the other side, with the repeated cell's own field taken out. Every method takes r²SCAN's step, so they agree more than they otherwise would. ", "method": "r²SCAN in VASP 6.6.1, with plane waves and PAW, in a fixed periodic cell of 192 sites, in which the faults lie 28 Å apart and the guest 15.0 Å from its images. The learned potential PET-MAD, which knows no charge, relaxed 20 starts, with the guest or its neighbours pushed off each site. r²SCAN relaxed every atom, from each ideal site, shaken and without symmetry. It took the PAW files As, In and Ge_d, and our own optimiser moved the atoms. Any Bader charges are critic2's, on VASP's grid, and any moments are within the PAW spheres. The plane waves had a cutoff of 390 eV, with Gaussian smearing of 0.01 eV, and energies are taken to zero width. The k-mesh was 2×2×1, shifted off Γ. Each final structure was run with and without spin, unless it had closed shells and a gap of over 0.4 eV, and the lower state kept. HSE06 and PBEsol repeated the main sites as single points on r²SCAN's structures, at 390 and 390 eV. The structures were scaled by 0.999 for PBEsol, which brings the pure host to that functional's own volume. HSE06 began from r²SCAN's spin, at the one k-point (¼, ¼, ¼) and with a coarser grid for the orbitals, and its energies add r²SCAN's change from those to its own mesh and grid. There is no spin–orbit coupling, and no vibration or temperature. Neighbours are listed out to 3.24 Å, or to 1.22 times the nearest one's distance if that is more. The clean fault's and the perfect crystal's values are from smaller cells, with their own meshes and cutoffs. VASP's warning BRMIX is harmless where it comes from starting a charged cell with neutral atoms' densities.", "known_errors": "No segregation energy has been checked against a measurement. Wider or longer cells moved ten guests' energies by 0.003 eV (3%) on average, and at most by 0.019. A search with about three times the starts, and harder shakes, changed one of 32 cases drawn at random by over 0.01 eV: an interstitial H, by 0.08. None of those guests had a lone pair. Any checks and tests that are quoted were made in another program, our DFT code, on like cells. On 33 cases in semiconductors, the two programs' segregation energies differed on average by 0.005 eV (2%) in r²SCAN and 0.004 (2%) in HSE06, and at most by 0.04 of 1.5 eV.", "segregation_energy_on_the_site_nearest_the_fault's_middle_eV": {"r2SCAN": 0.031, "HSE06": 0.029, "PBEsol": 0.031}, "agreement": "The methods agree on the sign. They span 0.002, or 7% of their mean size.", "lowest_site_near_the_fault": {"height_ang": -3.99, "segregation_energy_eV": {"r2SCAN": 0.009, "HSE06": 0.007, "PBEsol": 0.01}}, "sites": [{"height_ang": -0.44, "segregation_energy_eV": {"r2SCAN": 0.031, "HSE06": 0.029, "PBEsol": 0.031}, "r2SCAN": {"without_the_guest": {"stacking": "hexagonal", "neighbours_ang": "3 In at 2.656, 1 In at 2.663"}, "neighbours_ang": "3 In at 2.589, 1 In at 2.597", "move_off_the_site_ang": 0.0, "bader_charge_e": -0.5, "gap_on_a_mesh_that_misses_the_band_edges_eV": 1.1}}, {"height_ang": 3.11, "segregation_energy_eV": {"r2SCAN": 0.036, "HSE06": 0.036, "PBEsol": 0.036}, "r2SCAN": {"without_the_guest": {"stacking": "hexagonal", "neighbours_ang": "3 In at 2.654, 1 In at 2.662"}, "neighbours_ang": "3 In at 2.588, 1 In at 2.597", "move_off_the_site_ang": 0.0, "bader_charge_e": -0.5, "gap_on_a_mesh_that_misses_the_band_edges_eV": 1.11}}, {"height_ang": -3.99, "segregation_energy_eV": {"r2SCAN": 0.009, "HSE06": 0.007, "PBEsol": 0.01}, "r2SCAN": {"without_the_guest": {"stacking": "cubic", "neighbours_ang": "4 In at 2.656"}, "neighbours_ang": "4 In at 2.589", "move_off_the_site_ang": 0.0, "bader_charge_e": -0.5, "gap_on_a_mesh_that_misses_the_band_edges_eV": 1.13}}, {"height_ang": -11.07, "segregation_energy_eV": {"r2SCAN": 0.0}, "r2SCAN": {"without_the_guest": {"stacking": "cubic", "neighbours_ang": "4 In at 2.654"}, "neighbours_ang": "4 In at 2.587", "move_off_the_site_ang": 0.0, "bader_charge_e": -0.5, "gap_on_a_mesh_that_misses_the_band_edges_eV": 1.2}}, {"height_ang": 13.72, "role": "the reference", "stands_at_eV": 0.028, "r2SCAN": {"without_the_guest": {"stacking": "cubic", "neighbours_ang": "4 In at 2.654"}, "neighbours_ang": "4 In at 2.588", "move_off_the_site_ang": 0.0, "bader_charge_e": -0.5, "gap_on_a_mesh_that_misses_the_band_edges_eV": 1.19}}], "clean_fault_r2SCAN": {"energy_mJ_per_m2": 27.8, "expansion_along_the_normal_ang": 0.015, "volume_for_each_site_ang3": 28.82}, "perfect_crystal_r2SCAN": {"space_group": "F-43m (216)", "unstrained_cell_to_which_the_indices_refer": {"a_ang": 6.131, "b_ang": 6.131, "c_ang": 6.131, "alpha": 90.0, "beta": 90.0, "gamma": 90.0}, "bulk_modulus_at_fixed_shape_and_sites_GPa": 59, "unstrained_gap_on_its_own_denser_mesh_eV": 0.04}, "structures_r2SCAN": {"about": "The atoms are those nearest the guest, in Å from it, with z along the fault's normal.", "cell_ang": [[13.006, -7.509, 0.0], [0.0, 15.018, 0.0], [0.0, 0.0, 28.333]], "at_a_height_of_-0.44_ang": ["Ge 0.000 0.000 0.000", "In 2.113 1.221 0.865", "In -0.003 -2.441 0.863", "In -2.116 1.218 0.864", "In -0.001 0.000 -2.597", "As 4.340 0.017 0.008", "As 2.184 3.751 0.009", "As 2.153 -3.769 0.008", "As -2.188 3.749 0.009", "As -2.157 -3.769 0.008", "As -4.344 0.017 0.008", "As -0.002 -2.512 3.546", "As 2.175 1.258 3.547", "As -2.179 1.258 3.547", "As 2.158 1.245 -3.567", "As -0.001 -2.493 -3.567", "As -2.160 1.245 -3.567", "In -0.001 0.002 4.406"], "at_the_reference": ["Ge 0.000 0.000 0.000", "In -2.114 -1.220 0.857", "In -0.001 2.441 0.858", "In 2.114 -1.221 0.858", "In -0.003 -0.002 -2.589", "As 2.157 1.245 -3.551", "As 2.156 3.764 0.009", "As 4.338 -0.015 0.009", "As -0.001 2.519 3.534", "As 2.181 -1.260 3.533", "As -2.184 -1.261 3.532", "As 2.180 -3.753 0.010", "As -2.160 3.764 0.010", "As -0.002 -2.496 -3.552", "As -2.183 -3.752 0.010", "As -2.162 1.246 -3.552", "As -4.341 -0.014 0.010"]}, "run_times": ["r²SCAN relaxation of the perfect crystal, in VASP (2 atoms): 139 s on 16 vCPUs (AMD EPYC).", "r²SCAN relaxation of a fault, with single points of it and of the perfect crystal, in VASP, 2 runs (16 to 28 atoms): 176 to 426 s each on 32 vCPUs (AMD EPYC).", "a search of a guest's sites and forms on the learned potential PET-MAD (192 atoms): 101 s on 16 vCPUs (AMD EPYC).", "r²SCAN runs of the wide cell without a guest, in VASP, 2 runs (192 atoms): 1,349 to 2,440 s each on 32 vCPUs (AMD EPYC, Intel Xeon).", "r²SCAN relaxation and single point of a guest at one site, in VASP, 5 runs (192 atoms): 2,341 to 3,173 s each on 32 vCPUs (AMD EPYC).", "HSE06 single points on r²SCAN's structures, in VASP, 4 runs (192 atoms): 3,583 to 4,675 s each on 32 vCPUs (AMD EPYC).", "PBEsol search for the perfect crystal's volume, in VASP (2 atoms): 15 s on 16 vCPUs (AMD EPYC).", "PBEsol single points on r²SCAN's structures, in VASP, 4 runs (192 atoms): 397 to 486 s each on 32 vCPUs (AMD EPYC)."]}